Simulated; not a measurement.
{"material": "P4/nmm Bi₂OS₂(001) on Cm InGa₃N₄(010) [wurtzite (11-20)]", "family": "junctions of semiconductors and insulators", "design": {"substrate": "InGa3N4", "film": "Bi2OS2", "fit": 1}, "method": "One abrupt interface between two stoichiometric slabs in vacuum, at 0 K, with the film strained to the substrate. Indices are on the axes of each space group's standard setting. Each crystal was relaxed beforehand in r²SCAN+rVV10 in VASP. The learned potential PET-MAD ranked its faces and endings, and with D3 chose the arrangement, and but for magnetic metals and some other magnets set the film's thinning and inner displacements and each slab's far face, which DFT holds as they are. r²SCAN+rVV10 in our DFT code (PAW, 480 eV, dipole correction) relaxed up to 6 Å on each side of the interface, and the same atoms of each slab alone, for up to three pairs of endings. The values are those of the pair with the highest work of separation less the cost of its two cuts, which is the potential's less what the bare slabs gain in DFT. Band edges are those of the unstrained bulk crystals in HSE06, plus any spin–orbit shift, lined up by the atoms' potentials in each slab's middle, and followed to the interface along any field there. The spin–orbit shifts of Bi₂OS₂ are HSE06's own, on that build. They're how far the whole zone's edges move, against the mean potential, when the coupling is turned on. The spin–orbit shifts of InGa₃N₄ are from r²SCAN in VASP.", "check_against_measurements": {"summary": "The valence offsets were compared with published measurements on 103 pairs, whatever face was measured, and the conduction offsets on 40, many of them derived from measured gaps. They were 0.91 and 0.93 eV off (root mean square). Half of the valence offsets were within 0.38 eV, but 19 missed by over 1 eV, and the worst by 3.9 eV. Sorted afterwards, those with a face that is said to be made neutral by a partly filled plane, or with a warning of a field, did no better than predicting no change, and those with a gap of over 6 eV were about 1.2 eV off. The work and the dipole are unchecked. About a fifth of the library was added after this comparison: most of its magnets, ordered alloys and semimetals, every crystal of over 24 atoms, and those with Pr, Nd or a noble gas.", "properties": {"valence offset": {"bar": "missed, with a mean error in a change of 0.92 eV, against a bar of 0.35 and 1.76 for predicting no change", "least_change_taken_as_resolved": "0.95 eV"}, "conduction offset": {"bar": "missed, with a mean error in a change of 0.70 eV, against a bar of 0.35 and 1.42 for predicting no change", "least_change_taken_as_resolved": "0.95 eV"}}}, "known_limit": "Our DFT code often warns that a k-mesh, which is shifted off Γ, lacks the crystal's symmetry. For 107 bulk crystals with that warning, the HSE06 gaps were within 0.1 eV of VASP's. Its effect on the slabs is untested.", "warnings": ["InGa₃N₄ is a small ordered cell, which stands for a crystal whose mixed atoms are usually disordered. Its gap and band edges may differ from a random one's by a few tenths of an eV.", "Nothing tests how far the two crystals would react in time, or whether this interface could be grown. Other faces, endings or oxygen contents can give very different values."], "caution": "Some of these results are doubtful; see the notes after them.", "substrate": {"formula": "InGa3N4", "space_group": "Cm", "lattice_lengths_A": [12.058, 3.263, 5.677], "face": "(010)", "cells_in_the_ending": 1, "outer_planes_before_relaxing": "InGa₃N₄, InGa₃N₄ at 1.6 Å", "on_the_relaxed_bare_face": "each element's outermost atom lies at a depth of 0.0 Å for N, 0.1 Å for In and 0.4 Å for Ga", "hse06_gap_eV": 2.19, "r2scan_rvv10_gap_without_spin_orbit_coupling_eV": 1.36, "spin_orbit_coupling_included": true, "bare_ionisation_energy_eV": 6.17, "bare_electron_affinity_eV": 3.99}, "film": {"formula": "Bi2OS2", "space_group": "P4/nmm", "lattice_lengths_A": [3.951, 3.951, 13.92], "face": "(001)", "cells_in_the_ending": 1, "outer_planes_before_relaxing": "S, Bi at 0.4 Å, S at 2.9 Å", "on_the_relaxed_bare_face": "each element's outermost atom lies at a depth of 0.0 Å for S, 0.5 Å for Bi and 5.6 Å for O", "note": "The lattice lengths are the unstrained crystal's, and the bare levels the strained film's.", "hse06_gap_eV": 0.66, "r2scan_rvv10_gap_without_spin_orbit_coupling_eV": 1.16, "spin_orbit_coupling_included": true, "bare_ionisation_energy_eV": 5.47, "bare_electron_affinity_eV": 4.81}, "fit": "4 cells of Bi₂OS₂(001) on 1 of InGa₃N₄(010), with [110] along [001], in 60.5 Å² and 192 atoms; the film is strained by +1.6% and −4.6% in the plane and +1.8% along its normal", "values": {"valence_offset_eV": 0.71, "conduction_offset_eV": -0.81, "work_of_separation_J_per_m2": 1.25, "shortest_distance_across_A": 2.48, "interface_dipole_eV": 0.01, "alignment": "straddling (type I), with the lower conduction edge in Bi₂OS₂ and the higher valence edge in Bi₂OS₂"}, "standard_errors": {}, "definitions": {"valence_offset_eV": "The film's valence edge less the substrate's.", "conduction_offset_eV": "The film's conduction edge less the substrate's.", "work_of_separation_J_per_m2": "The energy to part the interface into two relaxed slabs, with the film still strained.", "shortest_distance_across_A": "The shortest distance between an atom of the substrate and one of the film.", "interface_dipole_eV": "How far joining raises the film's levels against the substrate's, from where a common vacuum level puts them."}, "search": ["the learned potential PET-MAD, with D3's dispersion, relaxed 32 placings, and has a work of separation of 1.27 J/m² for this one", "InGa₃N₄ ends, before relaxing and in one cell of its face, in InGa₃N₄, InGa₃N₄ at 1.6 Å", "Bi₂OS₂ ends, before relaxing and in one cell of its face, in S, Bi at 0.4 Å, S at 2.9 Å", "InGa₃N₄'s indices are on its ordered cell's axes, and its (010) is the (11-20) face of its parent wurtzite"], "other_endings": [], "bonding": "shortest distance across 2.48 Å (S–Ga, the film's atom first); contacts within 1.17 times their covalent radii and 0.7 Å of both atoms' shortest: S–Ga 5.0 per nm² at 2.48–2.49 Å, Bi–N 1.7 per nm² at 2.51 Å, S–In 1.7 per nm² at 2.57 Å", "structure": {"cell_A": [[5.677, 0.0, 0.0], [0.051, 10.665, 0.0], [0.0, 0.0, 64.0]], "symbols": "In Ga Ga Ga N N N N In Ga Ga Ga N N N N In Ga Ga Ga N N N N In Ga Ga Ga N N N N In Ga Ga Ga N N N N In Ga Ga Ga N N N N In Ga Ga Ga N N N N In Ga Ga Ga N N N N In Ga Ga Ga N N N N In Ga Ga Ga N N N N In Ga Ga Ga N N N N In Ga Ga Ga N N N N In Ga Ga Ga N N N N In Ga Ga Ga N N N N S Bi S Bi O O Bi S Bi S S Bi S Bi O O Bi S Bi S S Bi S Bi O O Bi S Bi S S Bi S Bi O O Bi S Bi S S Bi S Bi O O Bi S Bi S S Bi S Bi O O Bi S Bi S S Bi S Bi O O Bi S Bi S S Bi S Bi O O Bi S Bi S", "substrate_atoms": 112, "positions_from_the_learned_potential_A": [[2.76, 5.26, 7.67], [1.18, 2.55, 7.97], [2.64, 10.59, 7.94], [1.16, 7.87, 8.02], [2.9, 3.23, 7.73], [0.99, 0.77, 7.51], [2.8, 8.75, 7.86], [0.87, 6.09, 7.67], [5.63, 0.02, 9.19], [3.83, 8.04, 9.33], [5.7, 5.36, 9.26], [3.82, 2.66, 9.31], [5.69, 8.57, 9.38], [3.92, 6.1, 9.22], [0.02, 3.35, 9.32], [3.65, 0.7, 9.33], [2.88, 5.35, 10.92], [0.97, 2.7, 10.99], [2.79, 0.01, 10.97], [0.98, 7.96, 11.0], [2.87, 3.22, 10.96], [1.02, 0.77, 10.9], [2.85, 8.67, 10.98], [0.86, 6.0, 10.94], [0.0, 0.0, 12.58], [3.82, 8.04, 12.58], [5.67, 5.35, 12.58], [3.78, 2.62, 12.58], [0.04, 8.54, 12.58], [3.91, 6.12, 12.58], [5.66, 3.35, 12.58], [3.67, 0.67, 12.58], [2.87, 5.33, 14.21], [0.95, 2.71, 14.21], [2.81, 0.02, 14.21], [0.97, 7.96, 14.21], [2.86, 3.21, 14.21], [1.05, 0.78, 14.21], [2.85, 8.68, 14.21], [0.86, 6.0, 14.21], [0.0, 0.0, 15.84], [3.82, 8.04, 15.84], [5.67, 5.35, 15.84], [3.78, 2.62, 15.84], [0.04, 8.54, 15.84], [3.91, 6.12, 15.84], [5.66, 3.35, 15.84], [3.67, 0.67, 15.84], [2.87, 5.33, 17.47], [0.95, 2.71, 17.47], [2.81, 0.02, 17.47], [0.97, 7.96, 17.47], [2.86, 3.21, 17.47], [1.05, 0.78, 17.47], [2.85, 8.68, 17.47], [0.86, 6.0, 17.47], [0.0, 0.0, 19.1], [3.82, 8.04, 19.1], [5.67, 5.35, 19.1], [3.78, 2.62, 19.1], [0.04, 8.54, 19.1], [3.91, 6.12, 19.1], [5.66, 3.35, 19.1], [3.67, 0.67, 19.1], [2.87, 5.33, 20.74], [0.95, 2.71, 20.74], [2.81, 0.02, 20.74], [0.97, 7.96, 20.74], [2.86, 3.21, 20.74], [1.05, 0.78, 20.74], [2.85, 8.68, 20.74], [0.86, 6.0, 20.74], [0.0, 0.0, 22.37], [3.82, 8.04, 22.37], [5.67, 5.35, 22.37], [3.78, 2.62, 22.37], [0.04, 8.54, 22.37], [3.91, 6.12, 22.37], [5.66, 3.35, 22.37], [3.67, 0.67, 22.37], [2.87, 5.33, 24.0], [0.95, 2.71, 24.0], [2.81, 0.02, 24.0], [0.97, 7.96, 24.0], [2.86, 3.21, 24.0], [1.05, 0.78, 24.0], [2.85, 8.68, 24.0], [0.86, 6.0, 24.0], [0.01, 0.01, 25.65], [3.82, 8.04, 25.6], [5.66, 5.35, 25.61], [3.79, 2.63, 25.6], [0.05, 8.55, 25.62], [3.89, 6.1, 25.67], [5.66, 3.35, 25.6], [3.68, 0.67, 25.63], [2.84, 5.35, 27.36], [0.95, 2.71, 27.23], [2.84, 0.02, 27.29], [0.98, 7.99, 27.26], [2.82, 3.23, 27.2], [1.07, 0.79, 27.31], [2.85, 8.68, 27.24], [0.85, 6.03, 27.24], [0.0, 0.01, 28.91], [3.93, 7.99, 28.71], [5.57, 5.29, 28.72], [3.87, 2.59, 28.68], [0.05, 8.58, 28.83], [3.88, 6.11, 29.02], [5.61, 3.38, 28.74], [3.7, 0.72, 28.87], [0.44, 3.12, 56.49], [0.46, 5.79, 56.03], [0.47, 5.79, 53.53], [0.46, 3.12, 52.16], [4.72, 4.46, 50.88], [1.88, 4.45, 50.89], [0.47, 5.79, 49.61], [0.45, 3.12, 48.21], [0.46, 3.12, 45.69], [0.47, 5.79, 45.24], [0.45, 3.12, 42.34], [0.47, 5.79, 41.89], [0.47, 5.79, 39.38], [0.46, 3.12, 37.99], [4.72, 4.46, 36.71], [1.88, 4.45, 36.72], [0.47, 5.79, 35.44], [0.46, 3.15, 34.0], [0.44, 3.15, 31.44], [0.8, 5.77, 30.95], [0.47, 8.46, 56.49], [0.43, 0.46, 56.03], [0.44, 0.46, 53.53], [0.48, 8.45, 52.16], [4.75, 9.79, 50.88], [1.9, 9.79, 50.89], [0.44, 0.46, 49.61], [0.48, 8.46, 48.21], [0.48, 8.45, 45.69], [0.44, 0.46, 45.24], [0.47, 8.46, 42.34], [0.44, 0.46, 41.89], [0.44, 0.45, 39.38], [0.48, 8.45, 37.99], [4.75, 9.79, 36.71], [1.9, 9.79, 36.72], [0.44, 0.46, 35.44], [0.49, 8.43, 34.03], [0.46, 8.38, 31.46], [0.53, 0.44, 31.37], [3.3, 5.79, 56.49], [3.31, 8.46, 56.03], [3.32, 8.46, 53.53], [3.31, 5.79, 52.16], [1.89, 7.12, 50.88], [4.73, 7.12, 50.89], [3.32, 8.46, 49.61], [3.3, 5.79, 48.21], [3.31, 5.79, 45.69], [3.32, 8.45, 45.24], [3.3, 5.79, 42.34], [3.32, 8.46, 41.89], [3.32, 8.45, 39.38], [3.31, 5.79, 37.99], [1.89, 7.12, 36.71], [4.73, 7.12, 36.72], [3.32, 8.46, 35.44], [3.28, 5.79, 34.06], [3.44, 5.81, 31.45], [3.16, 8.51, 31.0], [3.27, 0.46, 56.49], [3.28, 3.12, 56.03], [3.29, 3.12, 53.53], [3.28, 0.46, 52.16], [1.87, 1.79, 50.88], [4.7, 1.79, 50.89], [3.29, 3.12, 49.61], [3.28, 0.46, 48.21], [3.28, 0.45, 45.69], [3.29, 3.12, 45.24], [3.27, 0.46, 42.34], [3.29, 3.12, 41.89], [3.29, 3.12, 39.38], [3.28, 0.46, 37.99], [1.87, 1.79, 36.71], [4.7, 1.79, 36.72], [3.29, 3.12, 35.44], [3.28, 0.46, 34.06], [3.28, 0.48, 31.49], [3.16, 3.17, 30.97]], "relaxed_positions_A": [[2.76, 5.26, 7.67], [1.18, 2.55, 7.97], [2.64, 10.59, 7.94], [1.16, 7.87, 8.02], [2.9, 3.23, 7.73], [0.99, 0.77, 7.51], [2.8, 8.75, 7.86], [0.87, 6.09, 7.67], [5.63, 0.02, 9.19], [3.83, 8.04, 9.33], [5.7, 5.36, 9.26], [3.82, 2.66, 9.31], [5.69, 8.57, 9.38], [3.92, 6.1, 9.22], [0.02, 3.35, 9.32], [3.65, 0.7, 9.33], [2.88, 5.35, 10.92], [0.97, 2.7, 10.99], [2.79, 0.01, 10.97], [0.98, 7.96, 11.0], [2.87, 3.22, 10.96], [1.02, 0.77, 10.9], [2.85, 8.67, 10.98], [0.86, 6.0, 10.94], [0.0, 0.0, 12.58], [3.82, 8.04, 12.58], [5.67, 5.35, 12.58], [3.78, 2.62, 12.58], [0.04, 8.54, 12.58], [3.91, 6.12, 12.58], [5.66, 3.35, 12.58], [3.67, 0.67, 12.58], [2.87, 5.33, 14.21], [0.95, 2.71, 14.21], [2.81, 0.02, 14.21], [0.97, 7.96, 14.21], [2.86, 3.21, 14.21], [1.05, 0.78, 14.21], [2.85, 8.68, 14.21], [0.86, 6.0, 14.21], [0.0, 0.0, 15.84], [3.82, 8.04, 15.84], [5.67, 5.35, 15.84], [3.78, 2.62, 15.84], [0.04, 8.54, 15.84], [3.91, 6.12, 15.84], [5.66, 3.35, 15.84], [3.67, 0.67, 15.84], [2.87, 5.33, 17.47], [0.95, 2.71, 17.47], [2.81, 0.02, 17.47], [0.97, 7.96, 17.47], [2.86, 3.21, 17.47], [1.05, 0.78, 17.47], [2.85, 8.68, 17.47], [0.86, 6.0, 17.47], [0.0, 0.0, 19.1], [3.82, 8.04, 19.1], [5.67, 5.35, 19.1], [3.78, 2.62, 19.1], [0.04, 8.54, 19.1], [3.91, 6.12, 19.1], [5.66, 3.35, 19.1], [3.67, 0.67, 19.1], [2.87, 5.33, 20.74], [0.95, 2.71, 20.74], [2.81, 0.02, 20.74], [0.97, 7.96, 20.74], [2.86, 3.21, 20.74], [1.05, 0.78, 20.74], [2.85, 8.68, 20.74], [0.86, 6.0, 20.74], [0.0, 0.0, 22.37], [3.82, 8.04, 22.37], [5.67, 5.35, 22.37], [3.78, 2.62, 22.37], [0.04, 8.54, 22.37], [3.91, 6.12, 22.37], [5.66, 3.35, 22.37], [3.67, 0.67, 22.37], [2.87, 5.33, 24.0], [0.95, 2.71, 24.0], [2.81, 0.02, 24.0], [0.97, 7.96, 24.0], [2.86, 3.21, 24.0], [1.05, 0.78, 24.0], [2.85, 8.68, 24.0], [0.86, 6.0, 24.0], [0.01, 0.01, 25.66], [3.83, 8.04, 25.6], [5.66, 5.35, 25.61], [3.79, 2.63, 25.6], [0.05, 8.55, 25.61], [3.89, 6.1, 25.68], [5.66, 3.34, 25.6], [3.68, 0.67, 25.63], [2.83, 5.35, 27.36], [0.96, 2.71, 27.24], [2.84, 0.03, 27.29], [0.98, 7.99, 27.26], [2.83, 3.24, 27.2], [1.08, 0.78, 27.32], [2.86, 8.68, 27.24], [0.85, 6.03, 27.24], [0.0, 0.01, 28.92], [3.95, 7.98, 28.7], [5.56, 5.28, 28.71], [3.88, 2.58, 28.67], [0.06, 8.58, 28.83], [3.88, 6.1, 29.02], [5.62, 3.38, 28.74], [3.7, 0.72, 28.87], [0.45, 3.11, 56.52], [0.46, 5.78, 56.07], [0.47, 5.78, 53.57], [0.46, 3.11, 52.19], [4.73, 4.44, 50.92], [1.88, 4.44, 50.92], [0.47, 5.78, 49.64], [0.46, 3.11, 48.24], [0.46, 3.11, 45.73], [0.47, 5.78, 45.28], [0.45, 3.11, 42.38], [0.47, 5.78, 41.93], [0.47, 5.77, 39.42], [0.46, 3.11, 38.02], [4.73, 4.44, 36.75], [1.88, 4.44, 36.75], [0.47, 5.78, 35.47], [0.46, 3.13, 34.01], [0.46, 3.13, 31.48], [0.72, 5.76, 31.0], [0.48, 8.44, 56.52], [0.44, 0.44, 56.07], [0.45, 0.44, 53.57], [0.49, 8.44, 52.19], [4.75, 9.78, 50.92], [1.91, 9.77, 50.92], [0.45, 0.45, 49.64], [0.48, 8.44, 48.24], [0.49, 8.44, 45.73], [0.45, 0.44, 45.28], [0.48, 8.44, 42.38], [0.45, 0.44, 41.93], [0.45, 0.44, 39.42], [0.49, 8.44, 38.02], [4.75, 9.78, 36.75], [1.91, 9.77, 36.75], [0.45, 0.45, 35.47], [0.5, 8.42, 34.05], [0.48, 8.38, 31.5], [0.5, 0.44, 31.4], [3.3, 5.78, 56.52], [3.31, 8.44, 56.07], [3.32, 8.44, 53.57], [3.31, 5.78, 52.19], [1.9, 7.11, 50.92], [4.73, 7.11, 50.92], [3.32, 8.44, 49.64], [3.31, 5.78, 48.24], [3.31, 5.77, 45.73], [3.32, 8.44, 45.28], [3.3, 5.78, 42.38], [3.32, 8.44, 41.93], [3.32, 8.44, 39.42], [3.31, 5.78, 38.02], [1.9, 7.11, 36.75], [4.73, 7.11, 36.75], [3.32, 8.44, 35.47], [3.3, 5.78, 34.07], [3.42, 5.81, 31.47], [3.23, 8.5, 31.03], [3.27, 0.44, 56.52], [3.29, 3.11, 56.07], [3.3, 3.11, 53.57], [3.29, 0.44, 52.19], [1.87, 1.78, 50.92], [4.71, 1.78, 50.92], [3.3, 3.11, 49.64], [3.28, 0.44, 48.24], [3.29, 0.44, 45.73], [3.3, 3.11, 45.28], [3.28, 0.44, 42.38], [3.3, 3.11, 41.93], [3.3, 3.11, 39.42], [3.29, 0.44, 38.02], [1.87, 1.78, 36.75], [4.71, 1.78, 36.75], [3.3, 3.11, 35.47], [3.29, 0.45, 34.07], [3.27, 0.48, 31.53], [3.24, 3.16, 31.0]], "largest_force_eV_per_A": 0.026}, "notes_on_the_results": {"warnings": ["The comparison with measurements had no search of the whole zone, and took every spin–orbit shift from r²SCAN, so it doesn't test how the edges of Bi₂OS₂ are found here."]}, "run_times": ["structure search with the learned potential PET-MAD and D3 (192 atoms): 256 s on 16 vCPUs (AMD EPYC).", "r²SCAN+rVV10 potentials and edges of a bulk crystal in our DFT code, 2 runs (8 to 10 atoms): 5 to 13 s each on 16 vCPUs (AMD EPYC).", "HSE06 band edges of a bulk crystal in our DFT code, 2 runs (8 to 10 atoms): 9 s each on 16 vCPUs (AMD EPYC, Intel Xeon).", "r²SCAN+rVV10 relaxation of a slab in our DFT code, 3 runs (80 to 192 atoms): 65 to 964 s each on 16 vCPUs (AMD EPYC, Intel Xeon).", "r²SCAN+rVV10 single point of a slab in our DFT code, 3 runs (80 to 192 atoms): 53 to 288 s each on 16 vCPUs (Intel Xeon).", "HSE06 band edges of InGa₃N₄, at listed points and over the zone, in our DFT code (8 atoms): 11 s on 16 vCPUs (Intel Xeon).", "HSE06 band edges of Bi₂OS₂, at listed points and over the zone, in our DFT code (10 atoms): 23 s on 16 vCPUs (Intel Xeon).", "HSE06 band edges of Bi₂OS₂ over the zone, without and with spin–orbit coupling, each started from r²SCAN, in our DFT code (10 atoms): 63 s on 16 vCPUs (Intel Xeon)."]}